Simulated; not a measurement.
{"property": "nucleation of a metal on a surface: a small cluster, flat against heaped", "metal": "Bi", "atoms": 6, "substrate": "bare cubic TaN(100), distorted", "series": ["Bi clusters on bare cubic TaN(100), distorted, by the number of atoms", "Clusters of 6 atoms on bare cubic TaN(100), distorted, by the metal", "Clusters of 6 Bi atoms, by the substrate"], "slab": "The slab was cut from the bulk crystal, with 3 atomic layers. The lowest is held at the bulk's places. Its cell has 96 atoms. Real cubic TaN has vacancies. This perfect, thin slab distorts, which in r²SCAN+rVV10 lifts one top N in four and lowers the energy by about 0.17 eV for each top Ta. That pattern is this cell's, not a measured one, and another functional or an adsorbate can change it. ", "method": "Plane-wave PAW DFT, with a dipole correction, a 3×3 k-mesh and 0.15 eV of Gaussian smearing, from which the energies are extrapolated to none. PBEsol (cutoff 510 eV) chose the structures. r²SCAN+rVV10 (510 eV) and RPBE (510 eV) relaxed those again wherever they give a value, with no wider search. All are on r²SCAN+rVV10's lattice. In the DFT code each final energy had a search for lower electronic states with collinear spins, which doesn't try every magnetic order. There is no spin–orbit, zero-point or thermal term, and no vibrations were calculated. The free atom is in each method's lowest state, which needn't be the real atom's.", "search": "The learned potentials PET-MAD-S v1.6.0 and PET-OMat-S v1.0.0 (with D3) and a third one relaxed 510 random, grown and altered starts, and any that split or came within 4.3 Å of its periodic image was dropped. PBEsol at 450 eV on a 2×2 k-mesh shifted off Γ began to relax 21 of their low structures, and went on with 8, of which 3 had the full settings. A potential also chose some of the relaxations' steps, but every structure here ends on DFT's own forces (at most 0.06 eV/Å, or 0.08 in the other relaxed methods). In RPBE the lone adatom is a lower one, at another site or spin than the one that is printed, from a separate search for its diffusion in the same cell. The clusters had no such search, so that is left out of the agreement on the binding's sign.", "definitions": "A cluster is heaped if an atom sits on top of others, or stands over 1.2 Å above one and clearly further from the slab, so an upright one counts. Any other is called flat, and can be tilted, puckered or even three-dimensional. Either may be a saddle. One under which a bond of the slab has parted counts apart, as reacted. Reactions, alloying and defects weren't searched for. But for their difference, the energies are of the lower of flat and heaped, and a positive binding is a gain.", "known_errors": "This method missed our own marks against measurements. In r²SCAN+rVV10, dimers' binding on metals had a median error of 47% (0.09 eV; always guessing the measured median gives 34%), too strong in 6 of 14, with the right sign in 10 of 11 changes over 0.1 eV. Lone atoms' binding, nearly all on metals, had a median error of 26% (0.53 eV; always guessing the measured median gives 15%), too strong in 21 of 26, with the right sign in 48 of 62 changes over 0.1 eV. Whether the flat cluster of six is the lower gave the observed wetting in 50 of 59 pairs, and wrongly said 'wets' in 9 and 'does not wet' in 0, while guessing that metals alone are wetted gets 50. No nitride, silica or passivated face was among these. A search of twice the effort from another seed, on 25 random pairs of this sort, ended over 0.1 eV lower for 8 of 129 structures and as much higher for 1 (by at most 1.2 eV, or 11% of that one's binding against free atoms). It found 6 forms that the first hadn't, and missed 3. With a denser mesh (and a metal one layer thicker) or a wider sheet, the binding per atom of 12 clusters of four against free atoms moved by at most 0.09 eV (2%). Heaped less flat moved by at most 0.11 eV (10% of its mean size), but for one case whose new search missed the lowest heap, by 2.0 eV.", "doubts": ["Some of these results are doubtful; see the notes after them."], "energies_eV": {"heaped less flat, for the whole cluster (positive if flat is lower)": {"PBEsol": 0.68, "r²SCAN+rVV10": 0.95, "RPBE": 0.75}, "binding per atom, against lone adatoms": {"PBEsol": 0.33, "r²SCAN+rVV10": 0.38, "RPBE": 0.38}, "binding of the last atom, against a lone adatom": {"PBEsol": 0.47, "r²SCAN+rVV10": 0.58, "RPBE": 0.46}, "binding per atom, against free atoms": {"PBEsol": 3.3, "r²SCAN+rVV10": 3.07, "RPBE": 2.5}, "binding against two clusters, of 4 and 2 atoms": {"PBEsol": 0.11, "r²SCAN+rVV10": 0.13, "RPBE": 0.01}, "binding against two clusters, of 3 and 3 atoms": {"PBEsol": -0.02, "r²SCAN+rVV10": 0.1, "RPBE": -0.11}}, "agreement_on_the_sign": {"heaped less flat, for the whole cluster (positive if flat is lower)": "all 3 methods agree", "binding per atom, against lone adatoms": "all 2 methods agree"}, "structures_in_PBEsol": {"surface_cell_ang": [[12.41, 0.0], [0.0, 12.41]], "flat": {"shape": "planar", "raised_atoms": 0, "distances_between_neighbours_ang": [3.02, 3.05, 3.07, 3.07, 3.12, 3.77], "each_atom's_nearest_in_the_slab_ang": ["Ta 3.02, Ta 3.04, N 3.28, N 3.37", "Ta 3.03, Ta 3.07, N 3.31, N 3.37", "Ta 2.99, Ta 3.15, N 3.29, N 3.36", "Ta 3.00, Ta 3.12, N 3.28, N 3.34", "Ta 3.00, Ta 3.10, N 3.11, N 3.15", "Ta 3.01, Ta 3.06, N 3.09, N 3.09"], "heights_over_the_clean_slab's_highest_atom_but_H_ang": [2.57, 2.57, 2.56, 2.55, 2.34, 2.32], "largest_move_of_a_slab_atom_but_H_ang": 0.77, "bader_charge_e": -1.03, "atoms'_Hirshfeld_moments_muB": [0.0, 0.0, 0.0, 0.0, 0.0, 0.0], "moment_of_the_cell_muB": 0.0, "work_function_eV": 4.26, "binding_within_the_cluster_lifted_off_and_frozen_eV": 9.97, "binding_of_that_frozen_cluster_to_the_slab_eV": 9.81, "distance_to_its_periodic_image_ang": 6.2, "atoms_from_its_middle_ang": ["Bi -1.49 3.69 0.08", "Bi -3.68 1.53 0.08", "Bi 0.70 1.48 0.08", "Bi -1.52 -0.63 0.07", "Bi 2.98 -1.52 -0.15", "Bi 3.02 -4.54 -0.17"], "nearest_slab_atoms_ang": ["Ta 1.46 1.53 -2.81", "Ta -1.53 -1.50 -2.80", "Ta 1.57 -1.52 -2.79", "Ta 1.49 -4.67 -2.76", "Ta -1.49 4.62 -2.79", "Ta -4.63 1.55 -2.79", "Ta -1.55 1.59 -2.12", "Ta 4.66 -4.57 -2.75", "N 3.13 -6.23 -2.75", "N 3.08 -3.08 -2.89", "Ta 4.63 -1.49 -2.76", "N 3.12 0.13 -2.78", "N -0.01 3.09 -2.78", "N -0.08 0.08 -2.79", "N -3.07 0.06 -2.81", "N -3.08 3.11 -2.84"]}, "heaped": {"shape": "three-dimensional", "raised_atoms": 1, "distances_between_neighbours_ang": [3.01, 3.05, 3.05, 3.1, 3.1, 3.1, 3.11, 3.15], "each_atom's_nearest_in_the_slab_ang": ["N 4.33", "Ta 2.95", "Ta 2.95, N 3.39", "Ta 2.95", "Ta 2.94", "N 3.03, Ta 3.10, Ta 3.10, N 3.31"], "heights_over_the_clean_slab's_highest_atom_but_H_ang": [4.22, 2.61, 2.57, 2.61, 2.56, 2.47], "largest_move_of_a_slab_atom_but_H_ang": 0.16, "bader_charge_e": -0.59, "atoms'_Hirshfeld_moments_muB": [0.0, 0.0, 0.0, 0.0, 0.0, 0.0], "moment_of_the_cell_muB": 0.0, "work_function_eV": 3.95, "binding_within_the_cluster_lifted_off_and_frozen_eV": 11.76, "binding_of_that_frozen_cluster_to_the_slab_eV": 7.35, "distance_to_its_periodic_image_ang": 5.7, "atoms_from_its_middle_ang": ["Bi 0.80 0.00 1.38", "Bi 2.90 -1.50 -0.23", "Bi -1.31 1.57 -0.27", "Bi 2.90 1.50 -0.23", "Bi -1.31 -1.57 -0.28", "Bi -3.98 0.00 -0.37"], "nearest_slab_atoms_ang": ["Ta -0.71 -1.59 -3.16", "Ta -0.71 1.58 -3.16", "Ta 2.28 -1.52 -3.12", "Ta 2.28 1.52 -3.12", "N -5.55 0.00 -2.95", "Ta -3.94 1.44 -3.11", "Ta -3.94 -1.45 -3.11", "N -2.27 0.00 -3.20", "N -2.32 -3.15 -3.10", "N -2.32 3.14 -3.10", "N 3.90 0.00 -3.15", "N 3.90 3.14 -3.08", "N 3.90 -3.15 -3.08"]}}, "lone_adatom": {"binding_against_the_free_atom_eV": {"PBEsol": 2.97, "r²SCAN+rVV10": 2.7, "RPBE": 2.11}, "in_PBEsol": {"each_atom's_nearest_in_the_slab_ang": ["N 2.38"], "heights_over_the_clean_slab's_highest_atom_but_H_ang": [1.97], "largest_move_of_a_slab_atom_but_H_ang": 0.2, "bader_charge_e": -0.17, "atoms'_Hirshfeld_moments_muB": [0.0], "moment_of_the_cell_muB": 0.0, "work_function_eV": 3.55}}, "free_atom's_unpaired_electrons": {"PBEsol": 3.0, "r²SCAN+rVV10": 3.0, "RPBE": 3.0}, "clean_slab_in_PBEsol": {"work_function_eV": 3.39}, "other_runs": "Those of the lone adatom, the clean slab and the other references are in this pair's record of two atoms, and each smaller cluster's in its own.", "notes_on_the_results": {"doubts": ["With 5 and 6 Bi a learned potential gave a lower structure that came too near its periodic image, such as an endless chain, so a larger cell may hold a lower and longer shape.", "The clean slab is magnetic in r²SCAN+rVV10, which may be an artefact, and the energies there include whatever of that magnetism the metal quenches."]}, "run_times": ["relaxations with a learned potential, and not DFT, 5 runs (102 atoms): 2 to 37 s each on one shared H100.", "search for a cluster's structures on the learned potential PET-MAD-S v1.6.0 (102 atoms): 490 s on 8 vCPUs (Intel Xeon).", "search for a cluster's structures on the learned potential PET-OMat-S v1.0.0 (102 atoms): 502 s on 8 vCPUs (Intel Xeon).", "PBEsol points of a first look at a cluster, in the DFT code, 8 runs (102 atoms): 145 to 458 s each on 8 vCPUs (AMD EPYC, AMD EPYC 9755, Intel Xeon).", "PBEsol points of a first look at a cluster (first steps chosen on PET-MAD-S v1.6.0, corrected to them), in the DFT code, 7 runs (102 atoms): 187 to 543 s each on 8 vCPUs (AMD EPYC, AMD EPYC 9755, Intel Xeon).", "PBEsol points of a first look at a cluster (first steps chosen on PET-OMat-S v1.0.0, corrected to them), in the DFT code, 6 runs (102 atoms): 174 to 512 s each on 8 vCPUs (AMD EPYC, AMD EPYC 9755, Intel Xeon).", "PBEsol points that relax a cluster, in the DFT code, 4 runs (102 atoms): 145 to 619 s each on 8 vCPUs (AMD EPYC, Intel Xeon).", "PBEsol points that relax a cluster (first steps chosen on PET-MAD-S v1.6.0, corrected to them), in the DFT code, 3 runs (102 atoms): 215 to 1,158 s each on 8 vCPUs (AMD EPYC, Intel Xeon).", "PBEsol points that relax a cluster (first steps chosen on PET-OMat-S v1.0.0, corrected to them), in the DFT code (102 atoms): 97 s on 8 vCPUs (AMD EPYC).", "PBEsol points that relax a cluster, with the search for lower states, in the DFT code, 2 runs (102 atoms): 925 to 3,264 s each on 32 vCPUs (Intel Xeon).", "PBEsol points that relax a cluster, with the search for lower states (first steps chosen on PET-OMat-S v1.0.0, corrected to them), in the DFT code (102 atoms): 661 s on 32 vCPUs (Intel Xeon).", "r²SCAN+rVV10 points that relax a cluster, with the search for lower states, in the DFT code (102 atoms): 8,405 s on 32 vCPUs (AMD EPYC 9755).", "RPBE points that relax a cluster, with the search for lower states, in the DFT code (102 atoms): 5,269 s on 32 vCPUs (AMD EPYC 9755).", "PBEsol single points of a cluster lifted off its slab, with the search for lower states, in the DFT code, 2 runs (6 atoms): 53 to 144 s each on 8 vCPUs (AMD EPYC 9755).", "r²SCAN+rVV10 points that relax a cluster, with the search for lower states (first steps chosen on PET-OMat-S v1.0.0, corrected to them), in the DFT code (102 atoms): 5,080 s on 32 vCPUs (AMD EPYC 9755).", "RPBE points that relax a cluster, with the search for lower states (first steps chosen on PET-OMat-S v1.0.0, corrected to them), in the DFT code (102 atoms): 2,114 s on 32 vCPUs (AMD EPYC 9755)."]}